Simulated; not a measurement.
{"material": "amorphous Y₃₂Si₂₈Mg₂₇Al₁₃ oxide", "family": "silicate, aluminate and oxynitride glasses", "design": {"Al": 13, "Mg": 27, "Sr": 0, "La": 0, "Y": 32, "Sc": 0, "Ta": 0, "Ti": 0, "nitrogen": 0}, "nominal_atomic_percent": {"Y": 12.77, "Si": 11.18, "Mg": 10.78, "Al": 5.19, "O": 60.08}, "method": "One small cell of this glass, which a learned potential quenched from the melt. r²SCAN in the DFT code relaxed the atoms without spin, in a cell whose volume the potential had set, and HSE06 was run on the result. A gap lies between a cell's highest filled and lowest empty levels at Γ, so tail and defect states count. The formation energy is from the elements' crystals and O₂ and N₂ molecules, with no correction. The quench is many orders of magnitude faster than any real melt's, and the glass has no hydrogen or pores, so a deposited film may be denser or lighter. This composition may crystallise or unmix when it is really melted.", "check_against_measurements": "None of these values has been checked against measurements.", "atoms_in_the_cell": {"Al": 4, "Mg": 8, "O": 47, "Si": 9, "Y": 10}, "shows_crystalline_order": false, "formation_energy_ev_per_atom": -3.255, "r2scan_gap_ev": 4.522, "hse06_gap_ev": 5.547, "relaxation": {"converged": true, "steps": 7, "energy_change_ev": -0.101, "largest_force_left_ev_per_angstrom": 0.046}, "structure_from_the_learned_potential": {"cubic_cell_side_angstrom": 9.982, "positions_angstrom": {"Al": [[5.374, 0.318, 7.948], [8.153, 7.133, 2.423], [4.482, 5.271, 6.491], [1.938, 0.573, 3.39]], "Mg": [[5.142, 2.647, 5.339], [8.551, 4.105, 5.641], [3.356, 2.605, 8.256], [6.073, 2.101, 0.477], [2.757, 7.576, 5.007], [3.751, 0.534, 0.581], [8.572, 1.879, 8.468], [1.488, 5.132, 7.438]], "O": [[9.068, 0.437, 0.005], [1.208, 6.816, 8.568], [8.917, 6.723, 0.871], [3.709, 4.393, 2.613], [3.074, 9.625, 2.168], [2.467, 1.635, 6.507], [4.844, 0.571, 6.222], [6.156, 5.405, 7.226], [1.813, 3.65, 8.808], [0.68, 1.065, 4.711], [2.26, 7.165, 2.971], [7.721, 8.804, 2.261], [9.962, 1.089, 7.267], [4.818, 7.765, 2.937], [4.594, 6.825, 5.573], [2.378, 2.273, 3.075], [7.64, 1.313, 3.923], [4.142, 2.433, 0.938], [5.668, 0.165, 1.096], [5.535, 8.54, 8.229], [6.732, 3.727, 4.553], [0.619, 3.467, 5.965], [7.784, 3.287, 7.241], [7.091, 8.729, 4.9], [5.067, 3.148, 7.361], [2.942, 9.685, 4.638], [9.347, 3.279, 9.687], [3.96, 4.257, 5.174], [6.745, 1.053, 8.741], [3.396, 7.411, 0.649], [3.85, 0.756, 8.673], [1.015, 4.444, 1.331], [2.627, 8.883, 6.951], [1.264, 9.078, 0.041], [9.462, 7.07, 3.593], [1.317, 6.041, 5.336], [1.338, 1.74, 0.554], [0.104, 8.344, 5.716], [0.48, 0.086, 2.39], [6.988, 5.853, 2.465], [6.52, 3.922, 9.488], [8.673, 6.048, 5.934], [3.387, 5.552, 7.762], [4.849, 1.927, 3.492], [7.162, 2.93, 1.929], [9.125, 3.654, 3.615], [8.253, 8.266, 8.152]], "Si": [[9.858, 6.83, 5.166], [3.867, 2.775, 2.497], [3.237, 0.199, 6.169], [7.664, 2.876, 3.471], [6.439, 3.908, 7.874], [0.834, 1.861, 6.126], [3.415, 8.002, 2.169], [0.93, 3.3, 0.128], [0.498, 0.332, 0.773]], "Y": [[5.857, 9.787, 3.303], [1.108, 6.758, 0.761], [8.987, 9.583, 4.106], [5.198, 5.602, 3.652], [1.511, 4.258, 3.704], [8.069, 4.614, 0.89], [0.295, 8.816, 7.922], [6.906, 7.499, 6.635], [7.286, 9.086, 9.978], [3.513, 7.546, 8.477]]}}, "structure_relaxed_by_dft": {"cubic_cell_side_angstrom": 9.982, "positions_angstrom": {"Al": [[5.371, 0.311, 7.949], [8.156, 7.135, 2.421], [4.484, 5.272, 6.451], [1.931, 0.586, 3.393]], "Mg": [[5.15, 2.641, 5.319], [8.558, 4.104, 5.671], [3.412, 2.588, 8.41], [6.12, 2.09, 0.514], [2.759, 7.572, 5.01], [3.811, 0.507, 0.606], [8.55, 1.86, 8.459], [1.496, 5.085, 7.426]], "O": [[8.979, 0.537, 0.093], [1.217, 6.803, 8.569], [8.882, 6.776, 0.837], [3.67, 4.397, 2.577], [3.069, 9.646, 2.172], [2.484, 1.598, 6.539], [4.855, 0.536, 6.214], [6.14, 5.368, 7.212], [1.854, 3.668, 8.853], [0.693, 1.104, 4.733], [2.274, 7.19, 2.976], [7.723, 8.813, 2.301], [9.967, 1.083, 7.283], [4.833, 7.78, 2.897], [4.627, 6.808, 5.528], [2.358, 2.285, 3.031], [7.619, 1.336, 3.949], [4.141, 2.428, 0.903], [5.701, 0.182, 1.133], [5.553, 8.526, 8.227], [6.735, 3.754, 4.536], [0.655, 3.47, 6.047], [7.759, 3.253, 7.223], [7.12, 8.741, 4.943], [5.058, 3.085, 7.374], [2.944, 9.692, 4.626], [9.337, 3.318, 9.591], [3.999, 4.242, 5.149], [6.738, 1.033, 8.754], [3.363, 7.49, 0.643], [3.848, 0.693, 8.704], [0.906, 4.46, 1.325], [2.673, 8.832, 6.918], [1.129, 9.079, 0.052], [9.478, 7.037, 3.572], [1.322, 6.016, 5.306], [1.293, 1.758, 0.542], [0.133, 8.328, 5.684], [0.466, 0.107, 2.411], [7.021, 5.835, 2.468], [6.495, 3.908, 9.478], [8.698, 6.047, 5.933], [3.376, 5.562, 7.702], [4.853, 1.956, 3.443], [7.233, 2.956, 1.928], [9.156, 3.628, 3.698], [8.279, 8.287, 8.145]], "Si": [[9.872, 6.819, 5.141], [3.846, 2.786, 2.46], [3.251, 0.178, 6.159], [7.679, 2.893, 3.483], [6.412, 3.868, 7.861], [0.867, 1.856, 6.168], [3.417, 8.027, 2.178], [0.89, 3.31, 0.112], [0.438, 0.367, 0.794]], "Y": [[5.849, 9.796, 3.323], [1.084, 6.794, 0.753], [8.966, 9.606, 4.132], [5.197, 5.583, 3.618], [1.442, 4.229, 3.683], [8.064, 4.645, 0.834], [0.309, 8.799, 7.896], [6.923, 7.492, 6.644], [7.303, 9.085, 0.021], [3.545, 7.521, 8.471]]}}, "run_times": ["a learned potential's quench at 7 K/ps in LAMMPS, 4 melts to a run, 4 runs (398 to 401 atoms): 3,438 to 3,697 s each on 4 vCPUs (AMD EPYC).", "a learned potential's quench of 6 small cells in LAMMPS (80 atoms): 309 s on 4 vCPUs (AMD EPYC).", "r²SCAN relaxation, 6 runs (78 to 80 atoms): 32 to 63 s each on 16 vCPUs (Intel Xeon).", "r²SCAN single point, 6 runs (78 to 80 atoms): 8 to 15 s each on 16 vCPUs (Intel Xeon).", "HSE06 single point, 6 runs (78 to 80 atoms): 24 to 42 s each on 16 vCPUs (Intel Xeon)."]}